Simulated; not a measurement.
{"formula": "Cs3NbF8", "space_group": "P6_3mc", "property": "effective masses", "method": {"name": "r²SCAN without spin–orbit coupling or phonons, as the bare bands' conductivity masses, averaged over each edge's carriers at 300 K", "program": "The DFT code and BoltzTraP2 26.3.1"}, "notes": ["A carrier's mass is the harmonic mean over directions.", "The distance to the next band is the least at one k-point, among the states within 0.1 eV of the edge.", "A density-of-states mass gives the effective density of states at 300 K, and can lie under the conductivity mass where a band isn't parabolic.", "Values are capped at 50 mₑ. A heavier mass is only rough, and the interpolation's noise can make it far too light.", "Coordinates of k are in the reciprocal axes of the conventional cell.", "The remaining notes are on the crystal's structure and ground state.", "The gap of a halide in r²SCAN is typically 25 to 35% too narrow, by our tests."], "caution": "Some of these results are doubtful; see the notes after them.", "values": {"electron_mass_mₑ": "over 50", "electron_masses_by_direction_mₑ": {"in the ab plane": "over 50", "along c": "over 50"}, "electron_density_of_states_mass_mₑ": 45, "effective_density_of_conduction_states_at_300_K_per_cm3": 7.6e+21, "conduction_bottom_at": "near k = (0.01, 0, 0.39)", "distance_to_the_next_conduction_band_eV": 0.0, "hole_mass_mₑ": 14, "hole_masses_by_direction_mₑ": {"in the ab plane": "over 50", "along c": 4.7}, "hole_density_of_states_mass_mₑ": 14, "effective_density_of_valence_states_at_300_K_per_cm3": 1.3e+21, "valence_top_at": "Γ", "distance_to_the_next_valence_band_eV": 0.06}, "structure": {"cell": {"a": 8.955, "c": 6.939}, "sites": [["Cs", "6c", 0.1588, 0.8412, 0], ["Nb", "2b", "1/3", "2/3", 0.4961], ["F", "2a", 0, 0, 0.2534], ["F", "2b", "1/3", "2/3", 0.7791], ["F", "6c", 0.2113, 0.7887, 0.5675], ["F", "6c", 0.4298, 0.5702, 0.3116]], "relaxed_in": "r²SCAN", "starting_structure": "a guess, made by putting other elements into another crystal's structure, and relaxing or resizing it with learned potentials"}, "ground_state": {"method": "r²SCAN", "program": "dft", "energy_above_hull_meV_per_atom": 0, "magnetic_order": "none"}, "notes_on_the_results": {"notes": ["The conduction band comes within 0.02 eV of its bottom at Γ too.", "Electrons, whose edge lies at a point near k = (0.01, 0, 0.39): 150 mₑ in the ab plane and 110 along c, with a harmonic mean of 130. Their band comes within 0.02 eV of that edge at Γ, where the gap counts as direct. Their density-of-states mass, with all bands and valleys, is 44.9 mₑ. Two bands meet at the edge, to within 5 meV.", "Holes, whose edge lies at Γ: 3200 mₑ in the ab plane and 4.70 along c, with a harmonic mean of 14.1. Their density-of-states mass, with all bands and valleys, is 14.0 mₑ. At the edge's own wavevector, the next band lies 0.16 eV lower. Among the states within 0.1 eV of the edge, that vertical distance falls to about 0.06 eV."], "on_the_method": {"known_error": "We have no test on bands as narrow as its electrons' and holes', whose masses depend strongly on the functional, and whose real carriers often hop as small polarons."}}, "run_times": {"this_property": ["r²SCAN single point with band energies, 5 runs (24 atoms, 36 k-points): from 11 s (bands at 20 k-points) to 89 s (bands at 320 k-points) on 16 vCPUs (Intel Xeon), summing to 4.5 min.", "r²SCAN single point with band energies (24 atoms, 36 k-points, bands at 1 k-point): 27 s on 4 vCPUs (Intel Xeon).", "BoltzTraP2, band interpolation and Boltzmann transport (24 atoms, 10 bands, 143 irreducible k-points): 4 s on 4 vCPUs (Intel Xeon).", "Together these used 74 vCPU-minutes."]}}